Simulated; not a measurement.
{"series": "Adsorption of the dimethylaminosilanes on Ir(111), with a quarter layer of O in fcc hollows (2×2)", "what_changes": "the number of amino groups", "about": "These values are gathered from the members' own records, and the series may have further members that aren't given here. A pair of members is compared in the methods that have both. The methods disagree on it if two put it in opposite orders, each by more than any stated margin, and it's otherwise too close to tell if one is within that margin. Signs are counted likewise. A percentage is null where the mean size is within the margin. Agreement between methods doesn't show that they're right.", "quantities": [{"quantity": "adsorption energy, in eV", "methods_and_checks": ["Plane-wave PAW DFT, with one adsorbate in a periodic slab's cell. A learned potential proposed the poses, r²SCAN+rVV10 relaxed the best, and the other functionals took its lowest structure, which they relaxed again on metals and left as it was elsewhere, so another form may be lower in them. Each value is for the lowest structure found in which the adsorbate stays whole, counted from the clean slab and the free adsorbate, and is negative for binding. A member that reacted in every start, or in effect in its lowest structure, is missing. Reactions weren't searched for and no barrier was calculated, so a member with no remark on a lower product may be only metastable too. Members can also differ in their cell, as each one's coverage shows, and unlike surfaces in their slab's thickness and in how fully they're ended."], "members": [{"member": "SiH4", "note": "1.0 per nm²; no bond to the surface; the search also met a lower product of a reaction, at -2.61 eV in r²SCAN+rVV10; its class is unchecked against measurements; its own record has a doubt", "r²SCAN+rVV10": -0.31, "vdW-DF2": -0.42}, {"member": "SiH3(NMe2)", "note": "1.0 per nm²; N bonded to the surface's Ir at 2.28 Å; the search also met a lower product of a reaction, at -4.59 eV in r²SCAN+rVV10; its class is unchecked against measurements", "r²SCAN+rVV10": -1.43, "rev-vdW-DF2": -1.18, "vdW-DF2": -0.78}, {"member": "SiH2(NMe2)2", "note": "1.0 per nm²; H bonded to the surface's Ir at 1.67 Å; the search also met a lower product of a reaction, at -4.82 eV in r²SCAN+rVV10; its class is unchecked against measurements", "r²SCAN+rVV10": -1.83, "rev-vdW-DF2": -1.55, "vdW-DF2": -1.19}, {"member": "SiH(NMe2)3", "note": "1.0 per nm²; H bonded to the surface's Ir at 1.70 Å; the search also met a lower product of a reaction, at -3.77 eV in r²SCAN+rVV10; its class is unchecked against measurements", "r²SCAN+rVV10": -2.11, "rev-vdW-DF2": -1.77, "vdW-DF2": -1.32}], "agreement": {"margin": 0.05, "all methods": {"on_each_member's_sign": {"agree": 4, "disagree": 0}, "on_each_pair's_order": {"agree": 6, "disagree": 0}}, "vdW-DF2 against r²SCAN+rVV10": {"on_each_member's_sign": {"agree": 4, "disagree": 0}, "on_each_pair's_order": {"agree": 6, "disagree": 0}, "mean_difference": 0.492, "mean_absolute_difference_as_percent_of_the_mean_size": 38.6, "mean_absolute_difference_in_changes_between_members_as_percent_of_their_mean_size": 46.7}, "rev-vdW-DF2 against r²SCAN+rVV10": {"on_each_member's_sign": {"agree": 3, "disagree": 0}, "on_each_pair's_order": {"agree": 3, "disagree": 0}, "mean_difference": 0.29, "mean_absolute_difference_as_percent_of_the_mean_size": 16.2, "mean_absolute_difference_in_changes_between_members_as_percent_of_their_mean_size": 13.2}}}]}